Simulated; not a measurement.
{"subject": "Diffusion of the Ru interstitial along the coincidence interface of RuAl(110) with O-terminated α-quartz SiO2(0001)", "series": ["Interstitials diffusing along the coincidence interface of RuAl(110) with O-terminated α-quartz SiO2(0001), in which the moving element changes", "Diffusion of the Ru interstitial along interfaces of RuAl (CsCl type), in which the liner or cap changes"], "method": "Plane-wave PAW r²SCAN, at a cutoff of 540 eV, with no spin–orbit coupling, zero-point energy, tunnelling or entropy. The periodic cell has 234 sites and one defect, 8.4 Å from its images. Its size is fixed, as are the atoms at its second interface, 13.8 Å away through the RuAl and 10.7 Å on the other side. The perfect crystal's cell has 128 sites, and meshes that are about as dense. A learned potential proposed the defect's forms and the hops between them, some of several atoms at once, from 4.5 Å into the RuAl, where heights are negative, to 1.0 Å beyond the interface. An optimiser of ours then relaxed on r²SCAN's forces the forms that might be lowest, and the forms and saddles of the lowest routes, aiming at 0.03 eV/Å, on 3 k-points and with a Gaussian smearing of 0.25 eV. Those runs had no spin. Hops in which atoms pass from site to site in a ring round the cell, or that take an antisite about half its width from the rest of the defect, were left out. Each relaxed hop was traced from end to end, in steps that move no atom by more than about 1 Å, so a short one may have no points but its ends and its top. No frequencies were calculated. Each energy is a single point on 19 k-points, with a search for lower electronic states, extrapolated from a smearing of 0.15 eV. There the program solves a few k-points and interpolates to the rest, and the search's trials take a coarser mesh. The other methods are such single points on r²SCAN's deciding structures, on 19 k-points, scaled to their own volume of RuAl: PBEsol (510 eV, lengths × 0.9975) and RPBE (510 eV, lengths × 1.0131). Lengths, charges and moments are r²SCAN's. A route is a chain of hops that carries the defect on without end, at least partly along the named direction, and its migration barrier is its highest point over that defect's lowest form. Forms with Ru on the other element's site, beside an extra atom of that, were sought too, and a barrier counts from one if it's lowest. Hops to them weren't sought systematically, though any that turned up count, and that atom wasn't followed away. The clean interface has the crystal's composition, and a strongly bound defect may mean that a real one doesn't. Each migration barrier counts from the lowest state in its own cell, so where the interface binds the mover it can have a higher one than the crystal and still carry more.", "known_errors": "In random cases without a gap, a second search, twice as hard and on another potential, changed the easiest direction's value by 0.03 eV on average (2% of the mean value), and by over 0.1 eV in 4 of 32, and the other direction's by 0.02 eV on average (1% of the mean value), and by over 0.1 eV in 3 of 32. In tests, mostly of metals' grain boundaries, a new search in a cell of about twice the area changed the easiest direction's value by 0.15 eV on average (8% of the mean value), and by over 0.1 eV in 7 of 12, and the other direction's by 0.13 eV on average (6% of the mean value), and by over 0.1 eV in 3 of 11. One ordered boundary or interface at 0 K isn't a real one, which is more disordered and has many routes.", "lab_check": "This sort missed its lab check, of activation energies along wires' interfaces. Differences between liners or caps were off by 0.39 eV, or 128% of their measured size. Real liners and caps are often amorphous, and ours are crystals.", "clean_interface": {"method": "r²SCAN", "surface_cells_of_wire_and_partner": [10, 6], "angle_between_their_shortest_lattice_vectors_deg": 0.0, "wire_strain_percent": 0, "partner_principal_strains_percent": [1.1, -1.0], "wire_thickness_A": 13.8, "partner_thickness_A": 10.7, "wire_atoms_in_a_full_layer": 20, "wire_atoms_added_at_the_interface": 12, "wires_outer_layers": [{"atoms": 12, "spacing_from_the_partners_first_layer_A": 1.12}], "pairs_across_the_interface": {"Al-O": {"shortest_A": 1.73, "within_2.24_A": {"pairs_per_nm2": 15.1, "mean_A": 1.89}}, "Al-Si": {"shortest_A": 2.64, "within_2.78_A": {"pairs_per_nm2": 0.8, "mean_A": 2.64}}, "Ru-O": {"shortest_A": 2.17, "within_2.54_A": {"pairs_per_nm2": 1.6, "mean_A": 2.18}}, "Ru-Si": {"shortest_A": 3.04, "within_3.08_A": {"pairs_per_nm2": 0.8, "mean_A": 3.04}}}, "work_of_separation_J_m2": 6.27, "parted_face": "The faces keep the interface's own arrangement or number of atoms, so they aren't both perfect.", "work_of_adhesion_against_a_perfect_face_J_m2": 5.44, "work_of_parting_one_layer_within_the_wire_J_m2": 3.55, "bonds_that_the_partners_bare_face_formed_A": {"O-O": [1.61, 1.61, 1.61, 1.61, 1.61, 1.62]}, "partner": "Every layer of it has distorted, by 0.17 to 1.03 Å.", "doubts": ["Some of these results are doubtful; see the notes after them."], "found_by": "learned potentials' searches over translations and the number of the wire's formula units, with the lowest forms relaxed in r²SCAN. The orientation and termination were chosen, and the interface was kept sharp.", "antisites": "The clean interface already has Ru on sites of the crystal's Al (2.4 to 2.6 Å from the plane). Sites here are named by their atoms in the clean cell. So a guest or vacancy in such an atom's place is really on the other sublattice, and its binding includes that antisite's removal, while the other element in its place restores the crystal's order.", "notes_on_the_results": {"doubts": ["It has an electronic state 0.10 eV a cell below the one in which it was relaxed."]}}, "doubts": ["Some of these results are doubtful; see the notes after them."], "in_the_perfect_crystal": [{"defect": "the Ru interstitial", "searched": {"PET-MAD": {"starts": 88, "forms": 2, "paths": 24}, "r²SCAN": {"forms": 2, "paths": 1}}, "forms": [{"form": "A", "atoms_between_sites": ["Ru", "Ru"], "Ru_atom_farthest_off_a_site": {"neighbours_A": {"Ru": [2.31, 2.36], "Al": [2.44, 2.44, 2.44, 2.44]}, "next_atom_beyond_those_A": 3.05, "Voronoi_volume_A3": 13.1, "from_the_nearest_Ru_site_A": 1.17, "Bader_charge_e": -1.37}, "host_atoms_well_off_their_sites": 2, "over_the_lowest_form_eV": {"r²SCAN": 0.0}}], "main_hops": [{"hop": 1, "between_forms": ["A", "A"], "atoms_that_move_A": [["Ru", 1.3], ["Ru", 1.3], ["Ru", 1.16], ["Ru", 1.16], ["Ru", 1.06]], "Ru_at_the_top": {"neighbours_A": {"Ru": [2.34, 2.34], "Al": [2.43, 2.43, 2.43, 2.43]}, "next_atom_beyond_those_A": 3.24, "Voronoi_volume_A3": 13.2, "Bader_charge_e": -1.4}, "top_over_its_two_ends_eV": {"r²SCAN": [0.07, 0.07]}, "top_over_the_lowest_form_eV": {"r²SCAN": 0.07}}], "lowest_route_in_any_direction": {"hops_in_a_repeat": 1, "repeat_A": 5.97, "highest_hop": 1, "migration_barrier_eV": {"r²SCAN": 0.07, "PBEsol": 0.07, "RPBE": 0.06}}}], "at_the_interface": [{"defect": "the Ru interstitial", "searched": {"PET-MAD": {"starts": 384, "forms": 88, "paths": 704}, "r²SCAN": {"forms": 26, "paths": 19, "further_tops_looked_at": 23}}, "forms": [{"form": "A", "antisites": ["Ru on Al"], "atoms_between_sites": ["Al", "Al"], "Ru_atom_farthest_off_a_site": {"height_A": -2.4, "neighbours_A": {"Ru": [2.42, 2.46, 2.52, 2.67, 2.75, 2.75, 2.76], "Al": [2.75, 2.76, 2.79]}, "next_atom_beyond_those_A": 3.14, "Voronoi_volume_A3": 14.8, "from_the_nearest_Ru_site_A": 2.4, "moment_muB": 0.93}, "host_atoms_well_off_their_sites": 2, "over_the_lowest_form_eV": {"r²SCAN": 0.0}}, {"form": "B", "antisites": ["Ru on Al"], "atoms_between_sites": ["Al", "O"], "Ru_atom_farthest_off_a_site": {"height_A": -2.6, "neighbours_A": {"Al": [2.42, 2.75, 2.8, 2.9, 2.92, 3.09], "Ru": [2.56, 2.56, 2.58, 2.6, 2.65, 2.86]}, "next_atom_beyond_those_A": 3.66, "Voronoi_volume_A3": 14.2, "from_the_nearest_Ru_site_A": 2.52, "moment_muB": 0.83}, "host_atoms_well_off_their_sites": 2, "over_the_lowest_form_eV": {"r²SCAN": 0.06}}, {"form": "C", "atoms_between_sites": ["Ru"], "Ru_atom_farthest_off_a_site": {"height_A": -0.71, "neighbours_A": {"O": [2.23, 2.27], "Ru": [2.47, 2.77, 2.89], "Al": [2.49, 2.54, 2.61, 2.67, 2.75]}, "next_atom_beyond_those_A": 3.23, "Voronoi_volume_A3": 12.9, "from_the_nearest_Ru_site_A": 2.46, "Bader_charge_e": -0.95, "moment_muB": 0.38}, "host_atoms_well_off_their_sites": 1, "over_the_lowest_form_eV": {"r²SCAN": 0.27}}, {"form": "D", "antisites": ["Ru on Al"], "atoms_between_sites": ["Al"], "Ru_atom_farthest_off_a_site": {"height_A": -2.4, "neighbours_A": {"Ru": [2.49, 2.57, 2.57, 2.61, 2.74, 2.75, 2.78], "Al": [2.64, 2.74, 2.79, 3.09, 3.17]}, "next_atom_beyond_those_A": 3.53, "Voronoi_volume_A3": 14.7, "from_the_nearest_Ru_site_A": 2.44, "Bader_charge_e": -0.27, "moment_muB": 1.07}, "host_atoms_well_off_their_sites": 2, "over_the_lowest_form_eV": {"r²SCAN": 0.3}}, {"form": "E", "antisites": ["Ru on Al"], "atoms_between_sites": ["Al"], "Ru_atom_farthest_off_a_site": {"height_A": -0.68, "neighbours_A": {"O": [2.22], "Ru": [2.4, 2.47], "Al": [2.65, 2.69, 2.88]}, "next_atom_beyond_those_A": 2.9, "Voronoi_volume_A3": 16.1, "from_the_nearest_Ru_site_A": 2.3, "Bader_charge_e": -0.43, "moment_muB": 1.48}, "host_atoms_well_off_their_sites": 2, "over_the_lowest_form_eV": {"r²SCAN": 0.41}}, {"form": "F", "atoms_between_sites": ["Al", "O", "Ru"], "Ru_atom_farthest_off_a_site": {"height_A": -0.79, "neighbours_A": {"O": [2.13], "Ru": [2.36, 2.67], "Al": [2.41, 2.64, 2.74, 2.75, 2.77]}, "next_atom_beyond_those_A": 2.84, "Voronoi_volume_A3": 13.8, "from_the_nearest_Ru_site_A": 2.58, "Bader_charge_e": -0.84, "moment_muB": 0.42}, "host_atoms_well_off_their_sites": 2, "over_the_lowest_form_eV": {"r²SCAN": 0.57}}, {"form": "G", "atoms_between_sites": ["O", "Ru"], "Ru_atom_farthest_off_a_site": {"height_A": -0.66, "neighbours_A": {"O": [2.27, 2.29], "Al": [2.46, 2.51, 2.57, 2.66, 2.8], "Ru": [2.65, 2.89]}, "next_atom_beyond_those_A": 3.27, "Voronoi_volume_A3": 14.2, "from_the_nearest_Ru_site_A": 2.77, "Bader_charge_e": -1.06, "moment_muB": 0.74}, "host_atoms_well_off_their_sites": 1, "over_the_lowest_form_eV": {"r²SCAN": 0.66}}, {"form": "H", "antisites": ["Ru on Al"], "atoms_between_sites": ["Al", "O"], "Ru_atom_farthest_off_a_site": {"height_A": -0.63, "neighbours_A": {"O": [2.13, 2.48], "Ru": [2.39, 2.51, 2.54, 2.75], "Al": [2.75]}, "next_atom_beyond_those_A": 2.86, "Voronoi_volume_A3": 15.0, "from_the_nearest_Ru_site_A": 2.39, "Bader_charge_e": 0.11, "moment_muB": 0.67}, "host_atoms_well_off_their_sites": 2, "over_the_lowest_form_eV": {"r²SCAN": 0.72}}, {"form": "I", "atoms_between_sites": ["Al", "Ru"], "Ru_atom_farthest_off_a_site": {"height_A": -0.58, "neighbours_A": {"O": [2.17, 2.32], "Ru": [2.32, 2.72, 2.74], "Al": [2.35, 2.56, 2.72]}, "next_atom_beyond_those_A": 3.16, "Voronoi_volume_A3": 13.9, "from_the_nearest_Ru_site_A": 2.14, "Bader_charge_e": -0.39, "moment_muB": 0.6}, "host_atoms_well_off_their_sites": 2, "over_the_lowest_form_eV": {"r²SCAN": 1.36}}, {"form": "J", "atoms_between_sites": ["O", "Ru"], "Ru_atom_farthest_off_a_site": {"height_A": -0.8, "neighbours_A": {"O": [2.11, 2.26], "Al": [2.46, 2.52, 2.57], "Ru": [2.47, 2.55], "Si": [2.65]}, "next_atom_beyond_those_A": 2.77, "Voronoi_volume_A3": 13.3, "from_the_nearest_Ru_site_A": 2.42, "Bader_charge_e": -0.91, "moment_muB": -0.66}, "host_atoms_well_off_their_sites": 1, "over_the_lowest_form_eV": {"r²SCAN": 1.36}}, {"form": "K", "atoms_between_sites": ["Ru"], "Ru_atom_farthest_off_a_site": {"height_A": -0.59, "neighbours_A": {"O": [2.22, 2.24], "Ru": [2.44, 2.62], "Al": [2.52, 2.61, 2.66], "Si": [2.7]}, "next_atom_beyond_those_A": 2.8, "Voronoi_volume_A3": 12.9, "from_the_nearest_Ru_site_A": 2.18, "Bader_charge_e": -0.63, "moment_muB": 0.05}, "host_atoms_well_off_their_sites": 1, "over_the_lowest_form_eV": {"r²SCAN": 1.38}}, {"form": "L", "atoms_between_sites": ["Ru", "Ru", "Ru"], "Ru_atom_farthest_off_a_site": {"height_A": -2.94, "neighbours_A": {"Ru": [2.31, 2.32, 2.35, 2.51, 2.56, 2.75, 2.77], "Al": [2.53, 2.65]}, "next_atom_beyond_those_A": 3.17, "Voronoi_volume_A3": 12.7, "from_the_nearest_Ru_site_A": 1.38, "Bader_charge_e": -0.48, "moment_muB": 0.01}, "host_atoms_well_off_their_sites": 2, "over_the_lowest_form_eV": {"r²SCAN": 1.97}}, {"form": "M", "atoms_between_sites": ["Al", "Al", "Ru"], "Ru_atom_farthest_off_a_site": {"height_A": -0.71, "neighbours_A": {"Al": [2.35, 2.39], "Ru": [2.36, 2.39, 2.6, 2.68]}, "next_atom_beyond_those_A": 3.1, "Voronoi_volume_A3": 15.5, "from_the_nearest_Ru_site_A": 1.79, "Bader_charge_e": -1.02, "moment_muB": 0.11}, "host_atoms_well_off_their_sites": 1, "over_the_lowest_form_eV": {"r²SCAN": 2.0}}], "main_hops": [{"hop": 1, "between_forms": ["K", "M"], "atoms_that_move_A": [["Ru", 1.71]], "Ru_at_the_top": {"height_A": -0.72, "neighbours_A": {"Al": [2.34, 2.43], "Ru": [2.38, 2.45, 2.54, 2.67], "O": [2.72]}, "next_atom_beyond_those_A": 3.21, "Voronoi_volume_A3": 15.3, "Bader_charge_e": -0.87, "moment_muB": 0.36}, "top_over_its_two_ends_eV": {"r²SCAN": [0.67, 0.05]}, "top_over_the_lowest_form_eV": {"r²SCAN": 2.05}}, {"hop": 2, "between_forms": ["F", "G"], "atoms_that_move_A": [["Ru", 3.54]], "Ru_at_the_top": {"height_A": -0.85, "neighbours_A": {"O": [2.14, 2.18], "Al": [2.24]}, "next_atom_beyond_those_A": 2.57, "Voronoi_volume_A3": 15.9, "moment_muB": 0.54}, "top_over_its_two_ends_eV": {"r²SCAN": [1.81, 1.72]}, "top_over_the_lowest_form_eV": {"r²SCAN": 2.38}}, {"hop": 3, "between_forms": ["M", "L"], "atoms_that_move_A": [["Ru", 1.49], ["Ru", 1.14], ["Ru", 1.05]], "Ru_at_the_top": {"height_A": -2.9, "neighbours_A": {"Ru": [2.36, 2.37, 2.47, 2.51, 2.64, 2.8], "Al": [2.47, 2.69, 2.84]}, "next_atom_beyond_those_A": 3.18, "Voronoi_volume_A3": 13.5, "Bader_charge_e": -0.52, "moment_muB": 0.04}, "top_over_its_two_ends_eV": {"r²SCAN": [0.39, 0.42]}, "top_over_the_lowest_form_eV": {"r²SCAN": 2.39}}, {"hop": 4, "between_forms": ["J", "I"], "atoms_that_move_A": [["Ru", 2.21], ["Al", 0.94]], "Ru_at_the_top": {"height_A": -0.76, "neighbours_A": {"O": [2.0], "Ru": [2.25, 2.54], "Al": [2.3, 2.59]}, "next_atom_beyond_those_A": 2.96, "Voronoi_volume_A3": 15.3, "Bader_charge_e": -0.46, "moment_muB": 0.49}, "top_over_its_two_ends_eV": {"r²SCAN": [1.1, 1.1]}, "top_over_the_lowest_form_eV": {"r²SCAN": 2.46}}], "lowest_route_along_[001]": {"highest_hop": 4, "migration_barrier_eV": {"r²SCAN": 2.46, "PBEsol": 2.58, "RPBE": 2.05}}, "lowest_route_along_[1-10]": {"highest_hop": 4, "migration_barrier_eV": {"r²SCAN": 2.46, "PBEsol": 2.58, "RPBE": 2.05}}}], "result": {"in the perfect crystal": {"migration_barrier_eV": {"r²SCAN": 0.07, "PBEsol": 0.07, "RPBE": 0.06}}, "along [001]": {"migration_barrier_eV": {"r²SCAN": 2.46, "PBEsol": 2.58, "RPBE": 2.05}}, "along [1-10]": {"migration_barrier_eV": {"r²SCAN": 2.46, "PBEsol": 2.58, "RPBE": 2.05}}, "segregation_energy_eV_negative_if_bound": {"r²SCAN": -4.3, "PBEsol": -4.69, "RPBE": -3.96}, "easiest_top_over_the_lowest_state_in_the_perfect_crystal_eV": {"r²SCAN": -1.84, "PBEsol": -2.11, "RPBE": -1.91}, "easiest_direction_less_the_perfect_crystal_eV": {"r²SCAN": 2.39, "PBEsol": 2.51, "RPBE": 1.99}, "agreement": "The methods agree on the sign. In r²SCAN, PBEsol and RPBE the migration barrier is higher along the interface. They span 0.52 eV, or 21% of the largest.", "with_the_segregation_energy_counted": {"about": "That difference plus the segregation energy is the change in the activation energy of the flux that this defect carries, while it's dilute and in equilibrium with the perfect crystal. A strongly bound one soon fills its sites, and then gains less. Another defect may carry more.", "easiest_direction_less_the_perfect_crystal_eV": {"r²SCAN": -1.91, "PBEsol": -2.18, "RPBE": -1.98}, "agreement": "The methods agree on the sign. In r²SCAN, PBEsol and RPBE that flux has a lower activation energy along the interface. They span 0.27 eV, or 12% of the largest."}, "log10_rates": {"about": "The common logarithm of (kT/h) exp(−E/kT), per second, with that migration barrier as E. The prefactor is assumed, and entropies and correlation are left out, so it may be off by a few powers of ten. It's for a defect that is already there.", "at_100_C": {"easiest direction": {"r²SCAN": -20.3, "PBEsol": -22.0, "RPBE": -14.8, "spread": 7.2}, "perfect crystal": {"r²SCAN": 11.9, "PBEsol": 11.9, "RPBE": 12.1, "spread": 0.2}}, "at_400_C": {"easiest direction": {"r²SCAN": -5.3, "PBEsol": -6.2, "RPBE": -2.2, "spread": 4.0}, "perfect crystal": {"r²SCAN": 12.6, "PBEsol": 12.6, "RPBE": 12.7, "spread": 0.1}}}}, "structures": {"of": "the Ru interstitial, at the interface, relaxed in r²SCAN", "cell_A": [[0.0, 8.4365, 0.0], [-14.9137, 0.0, 0.0], [-0.4803, -0.4658, 24.4985]], "interface_at_z_A": 12.25, "symbols": "Al Al Al Al Al Al Al Al Al Al Si Si Si Si Si Si O O O O O O O O O O O O Ru Ru Ru Ru Ru Ru Ru Ru Ru Ru Al Al Al Al Al Al Al Al Al Al Al Al Al Al Al Al Al Al Al Al Al Al Al Al Al Al Al Al Al Al Al Al Al Al Al Al Al Al Al Al Al Al Al Al Al Al Al Al Al Al O O O O O O O O O O O O Si Si Si Si Si Si O O O O O O O O O O O O Si Si Si Si Si Si O O O O O O O O O O O O Si Si Si Si Si Si O O O O O O O O O O O O Si Si Si Si Si Si O O O O O O O O O O O O Al Al Al Al Al Al Ru Ru Ru Ru Ru Ru Ru Ru Ru Ru Ru Ru Ru Ru Ru Ru Ru Ru Ru Ru Ru Ru Ru Ru Ru Ru Ru Ru Ru Ru Ru Ru Ru Ru Ru Ru Ru Ru Ru Ru Ru Ru Ru Ru Ru Ru Ru Ru Ru Ru Ru Ru Ru Ru Ru Ru Ru", "lowest_form_A": [[3.82, -7.45, 23.64], [3.66, -2.78, 23.63], [6.61, -6.88, 23.72], [6.68, -3.21, 23.64], [9.74, -7.26, 23.38], [9.58, -2.79, 23.76], [12.68, -7.21, 23.81], [12.56, -3.02, 23.34], [0.52, -7.18, 23.4], [0.78, -3.08, 23.68], [0.29, -2.57, 21.15], [5.18, -2.75, 21.06], [10.23, -2.83, 21.06], [2.67, -6.99, 21.08], [7.71, -7.05, 21.05], [12.63, -6.87, 21.21], [1.59, -2.43, 22.08], [6.38, -2.33, 22.07], [11.56, -2.48, 21.91], [3.97, -6.7, 22.0], [8.97, -6.5, 21.9], [13.91, -6.81, 22.22], [4.13, -3.53, 22.04], [9.16, -3.43, 22.13], [14.15, -3.05, 22.34], [6.81, -7.83, 22.19], [11.47, -7.27, 22.32], [1.57, -7.72, 22.04], [2.06, -0.82, 23.58], [2.19, -5.2, 23.88], [5.43, -0.89, 23.56], [4.87, -5.05, 23.5], [8.08, -0.75, 23.67], [8.36, -5.07, 23.51], [11.22, -0.86, 23.61], [11.17, -5.09, 23.8], [14.09, -0.95, 23.8], [14.11, -5.05, 23.71], [4.28, -4.56, 1.31], [4.18, -0.39, 1.15], [7.15, -4.6, 1.16], [7.14, -0.37, 1.26], [10.07, -4.57, 1.25], [10.16, -0.38, 1.2], [13.17, -4.62, 1.29], [13.05, -0.33, 1.27], [1.1, -4.54, 1.32], [1.26, -0.38, 1.26], [4.19, -2.5, 3.3], [4.16, -6.7, 3.3], [7.14, -2.47, 3.3], [7.18, -6.73, 3.29], [10.16, -2.5, 3.27], [10.11, -6.7, 3.31], [13.1, -2.48, 3.3], [13.12, -6.71, 3.3], [1.18, -2.48, 3.3], [1.21, -6.71, 3.31], [4.21, -0.38, 5.42], [4.15, -4.61, 5.41], [7.13, -0.38, 5.42], [7.2, -4.6, 5.44], [10.16, -0.38, 5.41], [10.12, -4.6, 5.41], [13.11, -0.37, 5.39], [13.1, -4.6, 5.43], [1.18, -0.39, 5.37], [1.23, -4.6, 5.44], [4.13, -6.74, 7.47], [4.16, -2.5, 7.46], [7.18, -6.73, 7.52], [7.15, -2.48, 7.43], [10.18, -6.7, 7.55], [10.17, -2.48, 7.5], [13.1, -6.7, 7.53], [13.12, -2.48, 7.56], [1.2, -6.68, 7.52], [1.16, -2.54, 7.5], [4.37, -6.61, 12.01], [4.1, -2.54, 11.6], [7.06, -6.64, 11.51], [9.85, -2.47, 11.56], [10.23, -4.6, 9.64], [10.13, -0.32, 9.49], [13.07, -4.53, 9.46], [13.26, -0.41, 9.5], [1.04, -4.61, 9.56], [11.77, -0.3, 11.72], [1.43, -3.89, 12.92], [7.19, -3.68, 12.94], [12.76, -4.32, 12.74], [4.42, -8.07, 13.1], [10.42, -8.11, 12.89], [0.46, -0.19, 12.87], [2.92, -1.84, 12.9], [8.84, -1.7, 12.84], [12.94, -1.26, 12.83], [5.99, -6.0, 12.87], [10.27, -5.33, 13.01], [-0.07, -6.05, 12.96], [3.63, -0.78, 13.93], [9.29, -0.47, 13.79], [14.12, -0.59, 13.78], [6.48, -4.77, 13.84], [11.48, -4.65, 13.78], [0.84, -5.04, 13.89], [-0.06, -4.25, 14.98], [5.21, -4.13, 14.62], [10.91, -3.27, 14.38], [2.54, -8.46, 14.86], [8.1, -7.89, 14.24], [13.28, -7.84, 14.49], [4.68, -1.56, 14.89], [9.94, -1.03, 15.16], [-0.32, -1.65, 14.88], [7.49, -5.42, 14.93], [12.1, -5.55, 14.97], [1.96, -5.88, 14.71], [0.19, -2.88, 15.79], [5.19, -2.88, 15.66], [10.43, -2.47, 15.7], [2.52, -7.06, 15.67], [7.8, -6.89, 15.52], [12.76, -6.84, 15.65], [1.73, -2.68, 16.2], [6.68, -2.64, 16.24], [11.74, -2.27, 16.6], [4.01, -6.72, 16.2], [9.12, -6.77, 16.42], [14.02, -6.43, 16.54], [4.2, -3.26, 16.87], [9.24, -3.18, 16.54], [14.24, -2.96, 17.14], [6.55, -7.42, 16.4], [11.66, -7.53, 16.6], [1.56, -7.29, 16.94], [2.72, -2.99, 17.45], [7.82, -3.03, 17.32], [12.74, -2.88, 17.69], [5.19, -7.14, 17.24], [10.29, -7.29, 17.41], [0.12, -7.06, 17.62], [2.2, -4.31, 18.23], [7.46, -4.41, 18.09], [12.28, -4.37, 18.1], [4.79, -8.51, 18.02], [9.89, -8.69, 18.09], [14.46, -8.47, 18.16], [2.77, -1.73, 18.46], [7.9, -1.86, 18.44], [12.75, -1.9, 18.97], [5.37, -5.94, 18.3], [10.5, -6.21, 18.6], [0.25, -6.01, 18.84], [3.8, -0.68, 19.16], [8.86, -0.82, 19.2], [13.68, -0.67, 19.42], [6.35, -4.96, 19.15], [11.35, -5.01, 19.25], [1.26, -4.89, 19.4], [0.37, -3.69, 20.01], [5.57, -3.72, 19.82], [10.38, -3.87, 19.83], [2.95, -7.9, 19.78], [8.0, -8.05, 19.81], [12.73, -8.01, 20.09], [4.6, -1.41, 20.35], [9.68, -1.47, 20.4], [-0.16, -1.17, 20.51], [7.0, -5.78, 20.37], [12.29, -5.49, 20.48], [2.13, -5.55, 20.57], [13.44, -5.84, 11.74], [10.11, -6.56, 11.79], [0.92, -7.26, 11.76], [13.1, -2.77, 11.74], [7.14, -2.45, 11.71], [1.37, -2.41, 11.83], [2.67, -6.62, 1.05], [2.7, -2.51, 1.17], [5.65, -6.71, 1.18], [5.67, -2.48, 1.14], [8.67, -6.72, 1.1], [8.61, -2.47, 1.18], [11.58, -6.68, 1.18], [11.67, -2.53, 1.11], [14.67, -6.74, 1.19], [14.57, -2.43, 1.14], [2.68, -4.6, 3.33], [2.72, -0.38, 3.29], [5.7, -4.61, 3.34], [5.65, -0.38, 3.31], [8.62, -4.59, 3.3], [8.65, -0.39, 3.32], [11.62, -4.61, 3.32], [11.61, -0.38, 3.31], [14.61, -4.6, 3.36], [14.62, -0.38, 3.3], [2.68, -2.49, 5.42], [2.68, -6.74, 5.42], [5.66, -2.51, 5.43], [5.68, -6.7, 5.44], [8.66, -2.48, 5.4], [8.65, -6.72, 5.43], [11.63, -2.49, 5.42], [11.62, -6.7, 5.42], [14.6, -2.49, 5.41], [14.61, -6.71, 5.43], [2.64, -0.41, 7.53], [2.77, -4.63, 7.65], [5.64, -0.37, 7.74], [5.69, -4.62, 7.61], [8.65, -0.37, 7.5], [8.62, -4.61, 7.62], [11.66, -0.37, 7.52], [11.59, -4.58, 7.54], [14.68, -0.39, 7.5], [14.6, -4.6, 7.5], [2.67, -6.68, 9.74], [2.64, -2.6, 9.61], [5.56, -6.78, 9.57], [5.64, -2.46, 9.52], [8.7, -6.66, 9.73], [7.04, -4.58, 9.73], [11.78, -6.79, 10.01], [11.55, -2.35, 9.9], [14.62, -6.7, 9.64], [14.63, -2.52, 9.81], [8.59, -2.51, 9.55], [3.85, -0.41, 9.76], [1.28, -0.42, 9.68], [2.67, -4.92, 11.45], [5.56, -0.48, 11.41], [4.49, -4.61, 9.87], [7.4, -0.38, 9.85]], "top_of_the_easiest_route_A": [[3.82, -7.45, 23.64], [3.66, -2.78, 23.63], [6.61, -6.88, 23.72], [6.68, -3.21, 23.64], [9.74, -7.26, 23.38], [9.58, -2.79, 23.76], [12.68, -7.21, 23.81], [12.56, -3.02, 23.34], [0.52, -7.18, 23.4], [0.78, -3.08, 23.68], [0.29, -2.57, 21.15], [5.18, -2.75, 21.06], [10.23, -2.83, 21.06], [2.67, -6.99, 21.08], [7.71, -7.05, 21.05], [12.63, -6.87, 21.21], [1.59, -2.43, 22.08], [6.38, -2.33, 22.07], [11.56, -2.48, 21.91], [3.97, -6.7, 22.0], [8.97, -6.5, 21.9], [13.91, -6.81, 22.22], [4.13, -3.53, 22.04], [9.16, -3.43, 22.13], [14.15, -3.05, 22.34], [6.81, -7.83, 22.19], [11.47, -7.27, 22.32], [1.57, -7.72, 22.04], [2.06, -0.82, 23.58], [2.19, -5.2, 23.88], [5.43, -0.89, 23.56], [4.87, -5.05, 23.5], [8.08, -0.75, 23.67], [8.36, -5.07, 23.51], [11.22, -0.86, 23.61], [11.17, -5.09, 23.8], [14.09, -0.95, 23.8], [14.11, -5.05, 23.71], [4.28, -4.56, 1.3], [4.18, -0.38, 1.15], [7.14, -4.59, 1.15], [7.14, -0.36, 1.25], [10.07, -4.56, 1.24], [10.15, -0.38, 1.19], [13.17, -4.61, 1.28], [13.05, -0.33, 1.27], [1.1, -4.54, 1.31], [1.26, -0.37, 1.25], [4.2, -2.48, 3.31], [4.16, -6.69, 3.29], [7.12, -2.46, 3.3], [7.19, -6.71, 3.27], [10.16, -2.48, 3.26], [10.1, -6.69, 3.3], [13.11, -2.47, 3.3], [13.12, -6.7, 3.28], [1.19, -2.47, 3.31], [1.22, -6.7, 3.31], [4.24, -0.36, 5.37], [4.14, -4.6, 5.38], [7.13, -0.36, 5.4], [7.21, -4.57, 5.39], [10.15, -0.35, 5.41], [10.13, -4.58, 5.35], [13.12, -0.36, 5.36], [13.08, -4.58, 5.41], [1.16, -0.37, 5.35], [1.23, -4.58, 5.44], [4.21, -6.72, 7.46], [4.17, -2.49, 7.57], [7.17, -6.71, 7.55], [7.2, -2.43, 7.45], [10.18, -6.68, 7.54], [10.16, -2.43, 7.46], [13.09, -6.67, 7.46], [13.1, -2.46, 7.54], [1.18, -6.65, 7.48], [1.14, -2.53, 7.5], [4.47, -6.7, 12.06], [4.02, -2.58, 11.66], [7.2, -5.94, 11.56], [9.97, -1.72, 11.61], [10.16, -4.57, 9.67], [10.2, -0.22, 9.43], [13.03, -4.49, 9.44], [13.1, -0.41, 9.67], [1.02, -4.67, 9.5], [7.38, -0.27, 9.67], [1.69, -4.14, 13.12], [7.42, -4.21, 12.65], [12.52, -4.39, 12.68], [4.57, -8.16, 13.09], [10.13, -8.53, 12.65], [0.24, 0.11, 13.06], [3.33, -2.05, 13.19], [8.53, -1.84, 12.97], [13.16, -1.7, 13.15], [5.96, -6.06, 12.99], [10.36, -5.85, 13.17], [-0.22, -5.87, 13.05], [3.83, -0.81, 14.04], [9.1, -0.59, 13.85], [13.98, -0.61, 13.96], [6.54, -4.82, 13.88], [11.38, -4.81, 13.82], [0.76, -5.03, 14.08], [-0.1, -3.99, 14.95], [5.43, -3.84, 14.49], [10.64, -3.48, 14.35], [2.63, -8.46, 14.81], [8.05, -7.91, 14.35], [12.97, -7.89, 14.47], [4.89, -1.33, 15.17], [9.88, -1.14, 15.15], [-0.19, -1.31, 15.22], [7.48, -5.42, 15.04], [12.16, -5.46, 15.08], [1.75, -5.97, 14.94], [0.23, -2.71, 15.88], [5.32, -2.77, 15.72], [10.41, -2.58, 15.68], [2.51, -7.16, 15.74], [7.81, -6.89, 15.61], [12.74, -6.84, 15.67], [1.8, -2.68, 16.25], [6.8, -2.64, 16.35], [11.82, -2.38, 16.44], [4.0, -6.72, 16.23], [9.16, -6.78, 16.47], [14.15, -6.55, 16.4], [4.27, -3.32, 16.82], [9.34, -3.24, 16.69], [14.29, -2.95, 17.23], [6.57, -7.4, 16.5], [11.71, -7.46, 16.74], [1.62, -7.49, 17.04], [2.81, -3.03, 17.46], [7.9, -3.08, 17.44], [12.74, -2.91, 17.65], [5.17, -7.14, 17.28], [10.3, -7.28, 17.49], [0.16, -7.12, 17.6], [2.28, -4.34, 18.23], [7.49, -4.46, 18.16], [12.27, -4.38, 18.09], [4.81, -8.5, 18.07], [9.9, -8.7, 18.11], [14.41, -8.47, 18.18], [2.86, -1.79, 18.49], [7.95, -1.92, 18.56], [12.65, -1.89, 18.9], [5.32, -5.92, 18.34], [10.46, -6.2, 18.69], [0.26, -5.99, 18.75], [3.82, -0.69, 19.19], [8.89, -0.81, 19.24], [13.61, -0.69, 19.4], [6.33, -4.97, 19.18], [11.35, -5.0, 19.26], [1.27, -4.89, 19.37], [0.4, -3.69, 20.0], [5.56, -3.7, 19.81], [10.38, -3.85, 19.82], [2.94, -7.92, 19.8], [8.01, -8.03, 19.8], [12.68, -8.02, 20.1], [4.62, -1.39, 20.39], [9.71, -1.43, 20.46], [-0.23, -1.2, 20.49], [6.95, -5.78, 20.41], [12.3, -5.48, 20.48], [2.11, -5.57, 20.56], [13.27, -5.83, 11.75], [10.21, -6.88, 11.75], [0.87, -6.91, 11.87], [12.84, -2.73, 11.79], [7.37, -2.63, 11.73], [1.1, -3.3, 11.69], [2.67, -6.62, 1.05], [2.7, -2.51, 1.17], [5.65, -6.71, 1.18], [5.67, -2.47, 1.13], [8.67, -6.71, 1.1], [8.61, -2.47, 1.18], [11.57, -6.67, 1.18], [11.67, -2.52, 1.11], [14.67, -6.73, 1.19], [14.57, -2.42, 1.14], [2.68, -4.58, 3.32], [2.71, -0.37, 3.29], [5.7, -4.6, 3.32], [5.66, -0.36, 3.29], [8.62, -4.57, 3.27], [8.65, -0.38, 3.31], [11.62, -4.59, 3.29], [11.6, -0.36, 3.3], [14.61, -4.59, 3.36], [14.62, -0.37, 3.28], [2.69, -2.46, 5.45], [2.69, -6.73, 5.43], [5.66, -2.5, 5.45], [5.69, -6.67, 5.42], [8.66, -2.46, 5.38], [8.64, -6.69, 5.42], [11.63, -2.46, 5.39], [11.62, -6.69, 5.38], [14.6, -2.48, 5.42], [14.61, -6.69, 5.39], [2.68, -0.41, 7.45], [2.78, -4.59, 7.65], [5.61, -0.38, 7.65], [5.69, -4.58, 7.51], [8.65, -0.32, 7.49], [8.65, -4.59, 7.53], [11.7, -0.35, 7.49], [11.56, -4.56, 7.49], [14.64, -0.35, 7.54], [14.58, -4.59, 7.48], [2.79, -6.67, 9.59], [2.5, -2.58, 9.7], [5.64, -6.75, 9.68], [5.8, -2.35, 9.64], [8.69, -6.6, 9.74], [7.09, -4.47, 9.55], [11.76, -6.64, 9.8], [11.51, -2.4, 9.77], [14.53, -6.7, 9.69], [8.69, -2.44, 9.59], [3.89, -0.4, 9.73], [1.32, -0.22, 9.48], [2.72, -5.11, 11.38], [5.63, -0.62, 11.41], [4.53, -4.51, 9.76], [15.64, -1.03, 11.49], [14.54, -2.54, 9.77]]}, "notes_on_the_results": {"doubts": ["For the Ru interstitial, at the interface: its lowest form has an atom on another element's site, and might come apart.", "For the Ru interstitial, at the interface: its route along [001] passes a form with an atom on another element's site, and such routes weren't sought systematically.", "For the Ru interstitial, at the interface: its route along [1-10] passes a form with an atom on another element's site, and such routes weren't sought systematically.", "For the Ru interstitial, at the interface: in r²SCAN, the cell without the defect is magnetic, which may be an artefact.", "For the Ru interstitial, at the interface: the final single point at its lowest form is magnetic, which lowers it by 0.19 eV in r²SCAN, and it wasn't relaxed in that state.", "For the Ru interstitial, at the interface: the final single point at its highest point along [001] is magnetic, which lowers it by 0.10 eV in r²SCAN, and it wasn't relaxed in that state.", "For the Ru interstitial, at the interface: the final single point at its highest point along [1-10] is magnetic, which lowers it by 0.10 eV in r²SCAN, and it wasn't relaxed in that state."]}, "run_times": ["search for forms and paths on the learned potential PET-MAD (235 atoms): 17,971 s on 16 vCPUs (AMD EPYC).", "r²SCAN relaxations of forms, paths and saddles in the DFT code, 52 runs (235 atoms): 292 to 3,523 s each on 16 vCPUs (AMD EPYC, AMD EPYC 9755, Intel Xeon, Intel Xeon 6975P-C, Intel Xeon Platinum 8375C, Intel Xeon Platinum 8488C).", "search for forms and paths on the learned potential PET-MAD, 10 runs (129 to 235 atoms): 4 to 3,919 s each on 8 vCPUs (AMD EPYC, Intel Xeon).", "r²SCAN single point, with a search for lower electronic states, in the DFT code, 18 runs (234 to 235 atoms): 153 to 328 s each on one H100.", "PBEsol stresses of the perfect crystal, for its lattice, in the DFT code (2 atoms): 5 s on 16 vCPUs (AMD EPYC).", "PBEsol single point, with a search for lower electronic states, in the DFT code, 4 runs (234 to 235 atoms): 31 to 48 s each on one H100.", "RPBE stresses of the perfect crystal, for its lattice, in the DFT code (2 atoms): 5 s on 16 vCPUs (AMD EPYC).", "RPBE single point, with a search for lower electronic states, in the DFT code, 4 runs (234 to 235 atoms): 42 to 75 s each on one H100.", "r²SCAN relaxations of forms, paths and saddles in the DFT code, 3 runs (129 atoms): 332 to 1,167 s each on 8 vCPUs (AMD EPYC).", "r²SCAN single point, with a search for lower electronic states, in the DFT code, 2 runs (129 atoms): 38 to 39 s each on one H200.", "PBEsol single point, with a search for lower electronic states, in the DFT code, 2 runs (129 atoms): 21 to 26 s each on one H200.", "RPBE single point, with a search for lower electronic states, in the DFT code, 2 runs (129 atoms): 22 to 26 s each on one H200.", "r²SCAN single point, with a search for lower electronic states, in the DFT code (128 atoms): 397 s on 16 vCPUs (AMD EPYC).", "PBEsol single point, with a search for lower electronic states, in the DFT code (128 atoms): 121 s on 16 vCPUs (AMD EPYC).", "RPBE single point, with a search for lower electronic states, in the DFT code (128 atoms): 146 s on 16 vCPUs (AMD EPYC)."]}